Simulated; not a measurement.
{"series": "The slip by [0 0 1] on (0 1 0) in rutile-type crystals", "what_changes": "the crystal", "about": "These values are gathered from the members' own records, and the series may have further members that aren't given here. A pair of members is compared in the methods that have both. The methods disagree on it if two put it in opposite orders, each by more than any stated margin, and it's otherwise too close to tell if one is within that margin. Signs are counted likewise. A percentage is null where the mean size is within the margin. Agreement between methods doesn't show that they're right.", "quantities": [{"quantity": "the highest energy on the straight path, in mJ/m²", "methods_and_checks": ["r²SCAN relaxed a member in the DFT code, with plane waves and PAW, and any other functional is a single point on that structure, scaled to its own volume but for HSE06 and TASK. The energy of slip hasn't been checked against measurements."], "members": [{"member": "TiO2", "note": "Bonds far from the fault changed by up to 0.04 Å (2%), so the crystal is soft or unstable, and the energy depends on the cell's height.", "r2SCAN": 1888.0, "HSE06": 1841.0, "PBEsol": 1759.0, "LDA": 2045.0}, {"member": "GeO2", "note": "On the free path the crystal came apart at 0.40, 0.50 and 0.60 of the vector, so the energy there is that of two constrained faces, and no barrier to slip.", "r2SCAN": 3327.0, "HSE06": 3308.0, "PBEsol": 3038.0, "LDA": 3428.0}, {"member": "SnO2", "r2SCAN": 3369.0, "HSE06": 3387.0, "PBEsol": 3087.0, "LDA": 3307.0}], "agreement": {"margin": 5.0, "all methods": {"on_each_member's_sign": {"agree": 3, "disagree": 0}, "on_each_pair's_order": {"agree": 2, "disagree": 1}}, "HSE06 against r2SCAN": {"on_each_member's_sign": {"agree": 3, "disagree": 0}, "on_each_pair's_order": {"agree": 3, "disagree": 0}, "mean_difference": -16.0, "mean_absolute_difference_as_percent_of_the_mean_size": 1.0, "mean_absolute_difference_in_changes_between_members_as_percent_of_their_mean_size": 4.4}, "PBEsol against r2SCAN": {"on_each_member's_sign": {"agree": 3, "disagree": 0}, "on_each_pair's_order": {"agree": 3, "disagree": 0}, "mean_difference": -233.0, "mean_absolute_difference_as_percent_of_the_mean_size": 8.2, "mean_absolute_difference_in_changes_between_members_as_percent_of_their_mean_size": 10.8}, "LDA against r2SCAN": {"on_each_member's_sign": {"agree": 3, "disagree": 0}, "on_each_pair's_order": {"agree": 2, "disagree": 1}, "mean_difference": 65.3, "mean_absolute_difference_as_percent_of_the_mean_size": 3.7, "mean_absolute_difference_in_changes_between_members_as_percent_of_their_mean_size": 14.8}}}, {"quantity": "the highest energy on the path that relaxes sideways, in mJ/m²", "methods_and_checks": ["r²SCAN relaxed a member in the DFT code, with plane waves and PAW, and any other functional is a single point on that structure, scaled to its own volume but for HSE06 and TASK. The energy of slip hasn't been checked against measurements."], "members": [{"member": "TiO2", "note": "Bonds far from the fault changed by up to 0.04 Å (2%), so the crystal is soft or unstable, and the energy depends on the cell's height.", "r2SCAN": 1597.0, "HSE06": 1675.0, "PBEsol": 1434.0, "LDA": 1527.0}, {"member": "GeO2", "note": "On the free path the crystal came apart at 0.40, 0.50 and 0.60 of the vector, so the energy there is that of two constrained faces, and no barrier to slip.", "r2SCAN": 2280.0, "HSE06": 2062.0, "PBEsol": 2071.0, "LDA": 2549.0}, {"member": "SnO2", "r2SCAN": 2628.0, "HSE06": 2686.0, "PBEsol": 2414.0, "LDA": 2529.0}], "agreement": {"margin": 5.0, "all methods": {"on_each_member's_sign": {"agree": 3, "disagree": 0}, "on_each_pair's_order": {"agree": 2, "disagree": 1}}, "HSE06 against r2SCAN": {"on_each_member's_sign": {"agree": 3, "disagree": 0}, "on_each_pair's_order": {"agree": 3, "disagree": 0}, "mean_difference": -27.3, "mean_absolute_difference_as_percent_of_the_mean_size": 5.4, "mean_absolute_difference_in_changes_between_members_as_percent_of_their_mean_size": 28.7}, "PBEsol against r2SCAN": {"on_each_member's_sign": {"agree": 3, "disagree": 0}, "on_each_pair's_order": {"agree": 3, "disagree": 0}, "mean_difference": -195.0, "mean_absolute_difference_as_percent_of_the_mean_size": 9.0, "mean_absolute_difference_in_changes_between_members_as_percent_of_their_mean_size": 4.9}, "LDA against r2SCAN": {"on_each_member's_sign": {"agree": 3, "disagree": 0}, "on_each_pair's_order": {"agree": 2, "disagree": 1}, "mean_difference": 33.3, "mean_absolute_difference_as_percent_of_the_mean_size": 6.7, "mean_absolute_difference_in_changes_between_members_as_percent_of_their_mean_size": 35.7}}}]}